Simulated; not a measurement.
{"material": "P6₄22 TaSi₂(0001) on I-42m Cu₂ZnGeSe₄(001)", "family": "metals on semiconductors and insulators", "design": {"substrate": "Cu2ZnGeSe4", "film": "TaSi2", "fit": 1}, "method": "One abrupt interface between two stoichiometric slabs in vacuum, at 0 K, with the film strained to the substrate. Indices are on the axes of each space group's standard setting. Each crystal was relaxed beforehand in r²SCAN+rVV10 in VASP. The learned potential PET-MAD ranked its faces and endings, and with D3 chose the arrangement, and but for magnetic metals and some other magnets set the film's thinning and inner displacements and each slab's far face, which DFT holds as they are. r²SCAN+rVV10 in our DFT code (PAW, 480 eV, dipole correction) relaxed up to 6 Å on each side of the interface, and the same atoms of each slab alone, for up to three pairs of endings. The values are those of the pair with the highest work of separation less the cost of its two cuts, which is the potential's less what the bare slabs gain in DFT. Band edges are those of the unstrained bulk crystals in HSE06, plus any spin–orbit shift from r²SCAN in VASP, lined up by the atoms' potentials in each slab's middle, and followed to the interface along any field there.", "check_against_measurements": {"summary": "The barriers were compared with published measurements on 249 pairs, whatever face was measured and with a pair's two barriers related by its measured gap, and were 0.45 eV off for electrons and 0.53 for holes (root mean square), with the largest misses on wide gaps. Their differences between two substrates under one metal beat predicting none, though for electrons only narrowly without the gaps of over 5 eV, but those between two metals on one substrate didn't: they were 0.44 eV off against 0.38, though 70% of those measured at 0.2 eV or more had the right sign. The works were compared with those of 62 pairs, mostly from liquid drops on ceramics or glass and then raised by 28% (the median by which the solid metals' calculated surface energies exceed their liquids' measured surface tensions), and were 0.76 J/m² too high on average, most of all on nitrides, SiC and diamond, and their differences were worse than predicting none (1.04 against 0.54 J/m²). The dipole is unchecked. Where two metals' barriers were calculated to differ by 0.65 eV or more, the measured difference was typically a third of that, so a ranking of metals is the calculation's, and may not hold in real contacts. The 25 electron barriers that were calculated at 0.6 eV or less, with 1.5 eV or more for holes, were 0.5 eV too low on average. About a fifth of the library was added after this comparison: most of its magnets, ordered alloys and semimetals, every crystal of over 24 atoms, and those with Pr, Nd or a noble gas. Eleven electron barriers with those metals, seven of them Cr's, were then 0.77 eV off, or 0.43 without Cr on BN, which was 2.2 eV too low. Three more were stopped unfinished.", "properties": {"electron barrier": {"bar": "missed, with an error in a change of substrate of 0.63 eV, against a bar of 0.40 and 1.31 for predicting no change", "least_change_taken_as_resolved": "0.65 eV"}, "hole barrier": {"bar": "missed, with an error in a change of substrate of 0.80 eV, against a bar of 0.40 and 1.71 for predicting no change", "least_change_taken_as_resolved": "0.8 eV"}}, "failed": {"a barrier's change between two metals on one substrate": "an error of 0.44 eV, against a bar of 0.40 and 0.38 for predicting no change", "work of separation": "an error in a change of 1.04 J/m², against a bar of 0.45 and 0.54 for predicting no change"}}, "warnings": ["Nothing tests how far the two crystals would react in time, or whether this interface could be grown. Other faces, endings or oxygen contents can give very different values."], "caution": "Some of these results are doubtful; see the notes after them.", "substrate": {"formula": "Cu2ZnGeSe4", "space_group": "I-42m", "lattice_lengths_A": [5.562, 5.562, 11.136], "face": "(001)", "cells_in_the_ending": 1, "outer_planes_before_relaxing": "Cu, Se₂ at 1.3 Å, ZnGe at 2.8 Å (the cut goes through a plane of Cu₂, and leaves it partly filled, with Cu)", "on_the_relaxed_bare_face": "each element's outermost atom lies at a depth of 0.0 Å for Cu, 0.2 Å for Se, 1.6 Å for Zn and 1.7 Å for Ge", "hse06_gap_eV": 0.8, "r2scan_rvv10_gap_without_spin_orbit_coupling_eV": 0.11, "spin_orbit_coupling_included": true, "bare_ionisation_energy_eV": 5.18, "bare_electron_affinity_eV": 4.38}, "film": {"formula": "TaSi2", "space_group": "P6_422", "lattice_lengths_A": [4.767, 4.767, 6.553], "face": "(0001)", "cells_in_the_ending": 1, "outer_planes_before_relaxing": "TaSi₂, TaSi₂ at 2.2 Å", "on_the_relaxed_bare_face": "each element's outermost atom lies at a depth of 0.0 Å for Si and 0.2 Å for Ta", "note": "The lattice lengths are the unstrained crystal's, and the bare levels the strained film's.", "bare_work_function_eV": 4.14}, "fit": "5 cells of TaSi₂(0001) on 3 of Cu₂ZnGeSe₄(001), with [1-100] along [110], in 92.8 Å² and 186 atoms; the film is strained by −1.0% and −4.8% in the plane and +1.3% along its normal", "values": {"electron_barrier_eV": 0.34, "hole_barrier_eV": 0.46, "work_of_separation_J_per_m2": 1.48, "shortest_distance_across_A": 2.29, "interface_dipole_eV": -0.58}, "standard_errors": {"electron_barrier_eV": 0.2, "hole_barrier_eV": 0.2, "interface_dipole_eV": 0.2}, "definitions": {"electron_barrier_eV": "The substrate's conduction edge less the Fermi level.", "hole_barrier_eV": "The Fermi level less the substrate's valence edge.", "work_of_separation_J_per_m2": "The energy to part the interface into two relaxed slabs, with the film still strained.", "shortest_distance_across_A": "The shortest distance between an atom of the substrate and one of the film.", "interface_dipole_eV": "How far joining raises the film's levels against the substrate's, from where a common vacuum level puts them.", "standard_errors": "Rough allowances for tied endings, a field in a slab, charge in r²SCAN's bands or a semimetal's gap on the k-mesh. They aren't statistical, and leave out the method's own error."}, "search": ["the learned potential PET-MAD, with D3's dispersion, relaxed 32 placings, and has a work of separation of 1.61 J/m² for this one", "Cu₂ZnGeSe₄ ends, before relaxing and in one cell of its face, in Cu, Se₂ at 1.3 Å, ZnGe at 2.8 Å (the cut goes through a plane of Cu₂, and leaves it partly filled, with Cu)", "TaSi₂ ends, before relaxing and in one cell of its face, in TaSi₂, TaSi₂ at 2.2 Å", "TaSi₂ is chiral, and the search may have laid it in either hand"], "other_endings": [], "bonding": "shortest distance across 2.29 Å (Si–Cu, the film's atom first); contacts within 1.17 times their covalent radii and 0.7 Å of both atoms' shortest: Si–Cu 6.5 per nm² at 2.29–2.47 Å, Si–Se 1.1 per nm² at 2.44 Å, Ta–Se 5.4 per nm² at 2.58–2.73 Å, Ta–Cu 5.4 per nm² at 2.77–3.01 Å", "structure": {"cell_A": [[5.562, 5.562, 0.0], [-11.123, 5.562, 0.0], [0.0, 0.0, 48.0]], "symbols": "Cu Se Se Zn Ge Se Se Cu Cu Se Se Zn Ge Se Se Cu Cu Se Se Zn Ge Se Se Cu Cu Se Se Zn Ge Se Se Cu Cu Se Se Zn Ge Se Se Cu Cu Se Se Zn Ge Se Se Cu Cu Se Se Zn Ge Se Se Cu Cu Se Se Zn Ge Se Se Cu Cu Se Se Zn Ge Se Se Cu Cu Se Se Zn Ge Se Se Cu Cu Se Se Zn Ge Se Se Cu Cu Se Se Zn Ge Se Se Cu Ta Si Si Ta Si Si Ta Si Si Ta Si Si Ta Si Si Ta Si Si Ta Si Si Ta Si Si Ta Si Si Ta Si Si Ta Si Si Ta Si Si Ta Si Si Ta Si Si Ta Si Si Ta Si Si Ta Si Si Ta Si Si Ta Si Si Ta Si Si Ta Si Si Ta Si Si Ta Si Si Ta Si Si Ta Si Si Ta Si Si Ta Si Si Ta Si Si Ta Si Si Ta Si Si", "substrate_atoms": 96, "positions_from_the_learned_potential_A": [[-8.35, 5.58, 7.24], [-4.39, 9.62, 7.43], [-1.16, 7.07, 7.43], [-2.78, 8.34, 8.84], [-5.56, 5.56, 8.9], [-6.94, 4.2, 10.34], [-4.19, 6.92, 10.34], [-0.0, 8.34, 11.68], [-8.34, 5.56, 11.68], [-1.42, 6.98, 13.02], [-4.14, 9.71, 13.02], [-5.56, 5.56, 14.46], [-2.78, 8.34, 14.46], [-4.14, 6.98, 15.9], [-6.98, 4.14, 15.9], [-8.34, 5.56, 17.25], [-0.0, 8.34, 17.25], [-4.2, 9.76, 18.59], [-1.36, 6.92, 18.59], [-2.78, 8.34, 20.03], [-5.56, 5.56, 20.03], [-6.92, 4.2, 21.47], [-4.2, 6.92, 21.47], [-5.54, 2.8, 22.85], [-8.42, 5.48, 22.79], [-1.42, 6.96, 24.17], [-4.34, 9.71, 24.08], [-5.57, 5.45, 25.42], [-2.87, 8.42, 25.43], [-4.49, 7.25, 26.99], [-7.33, 4.42, 26.79], [-6.11, 8.95, 27.77], [2.78, 5.58, 7.24], [1.17, 4.06, 7.43], [-6.72, 7.07, 7.43], [-8.34, 8.34, 8.84], [-5.56, 11.12, 8.9], [4.18, 4.2, 10.34], [-9.75, 6.92, 10.34], [-5.56, 8.34, 11.68], [2.78, 5.56, 11.68], [-6.98, 6.98, 13.02], [1.42, 4.14, 13.02], [-5.56, 11.12, 14.46], [2.78, 2.78, 14.46], [1.42, 1.42, 15.9], [4.14, 4.14, 15.9], [2.78, 5.56, 17.25], [-5.56, 8.34, 17.25], [1.36, 4.2, 18.59], [-6.92, 6.92, 18.59], [-8.34, 8.34, 20.03], [5.56, 5.56, 20.03], [4.2, 4.2, 21.47], [-9.76, 6.92, 21.47], [-5.67, 8.24, 22.78], [2.81, 5.59, 22.91], [-7.04, 6.88, 24.12], [1.57, 4.14, 24.37], [0.08, 0.19, 25.59], [-8.01, 8.26, 25.93], [-9.68, 6.96, 27.21], [3.62, 5.28, 27.08], [-1.42, 1.91, 27.93], [-2.79, 5.58, 7.24], [-4.39, 4.06, 7.43], [-1.16, 1.51, 7.43], [-2.78, 2.78, 8.84], [-0.0, 5.56, 8.9], [-1.38, 4.2, 10.34], [1.37, 6.92, 10.34], [-0.0, 2.78, 11.68], [-2.78, 5.56, 11.68], [-1.42, 1.42, 13.02], [-4.14, 4.14, 13.02], [-0.0, 5.56, 14.46], [-2.78, 2.78, 14.46], [1.42, 6.98, 15.9], [-1.42, 4.14, 15.9], [-2.78, 5.56, 17.25], [-0.0, 2.78, 17.25], [-4.2, 4.2, 18.59], [-1.36, 1.36, 18.59], [-2.78, 2.78, 20.03], [-0.0, 5.56, 20.03], [-1.36, 4.2, 21.47], [1.36, 6.92, 21.47], [0.17, 2.96, 22.84], [-2.78, 5.56, 22.8], [-1.29, 1.53, 24.07], [-4.05, 4.1, 24.19], [-0.1, 5.37, 25.63], [-2.94, 2.4, 25.71], [0.34, 7.14, 27.53], [-1.6, 4.17, 27.13], [-1.95, 7.89, 28.04], [1.77, 6.83, 40.66], [4.36, 6.04, 40.76], [-0.81, 7.63, 40.76], [-0.45, 6.28, 38.53], [-4.12, 2.61, 38.53], [2.1, 5.5, 38.53], [-5.46, 2.94, 36.35], [-2.89, 2.25, 36.34], [0.87, 5.86, 36.34], [1.78, 6.83, 34.13], [4.42, 6.05, 34.15], [-0.87, 7.6, 34.13], [-0.44, 6.28, 31.91], [-4.14, 2.63, 31.97], [2.12, 5.49, 31.92], [-5.47, 2.95, 29.8], [-2.95, 2.17, 29.84], [0.89, 5.83, 29.6], [-7.13, 4.61, 40.66], [-4.53, 3.82, 40.76], [-9.71, 5.41, 40.76], [-3.79, 9.61, 38.53], [-7.46, 5.95, 38.53], [-1.24, 8.83, 38.53], [-8.8, 6.28, 36.35], [-6.23, 5.58, 36.34], [-2.46, 9.2, 36.34], [-7.12, 4.61, 34.12], [-4.48, 3.84, 34.15], [-9.77, 5.38, 34.15], [-3.8, 9.62, 31.97], [-7.46, 5.96, 31.93], [-1.25, 8.83, 31.94], [-8.82, 6.33, 29.73], [-6.23, 5.53, 29.73], [-2.47, 9.37, 29.77], [-2.68, 5.72, 40.66], [-0.09, 4.93, 40.76], [-5.26, 6.52, 40.76], [-4.9, 5.16, 38.53], [-3.01, 7.06, 38.53], [-2.35, 4.38, 38.53], [-4.35, 7.39, 36.35], [-1.78, 6.7, 36.34], [-3.57, 4.75, 36.34], [-2.68, 5.72, 34.11], [-0.04, 4.96, 34.12], [-5.33, 6.51, 34.15], [-4.92, 5.17, 31.99], [-3.04, 7.07, 31.91], [-2.36, 4.38, 31.93], [-4.34, 7.37, 29.66], [-1.88, 6.45, 29.82], [-3.64, 4.74, 29.72], [0.66, 2.38, 40.66], [-7.87, 7.15, 40.76], [-1.93, 3.18, 40.76], [-1.57, 1.83, 38.53], [0.33, 3.72, 38.53], [0.99, 1.05, 38.53], [-1.01, 4.05, 36.35], [1.55, 3.36, 36.34], [-0.24, 1.41, 36.34], [0.66, 2.39, 34.12], [-7.82, 7.18, 34.14], [-1.99, 3.17, 34.15], [-1.57, 1.83, 32.0], [0.33, 3.72, 31.92], [1.03, 1.03, 31.97], [-1.05, 3.97, 29.76], [1.54, 3.34, 29.73], [-0.18, 1.46, 29.87], [-6.01, 9.06, 40.66], [-3.42, 8.26, 40.76], [2.52, 4.29, 40.76], [2.88, 2.94, 38.53], [4.78, 4.83, 38.53], [-5.68, 7.72, 38.53], [3.44, 5.16, 36.35], [-5.12, 10.03, 36.34], [-6.91, 8.08, 36.34], [-6.01, 9.06, 34.1], [-3.36, 8.28, 34.15], [2.46, 4.28, 34.14], [2.89, 2.94, 31.97], [4.78, 4.84, 31.9], [-5.66, 7.71, 31.9], [3.47, 5.19, 29.68], [-5.05, 10.03, 29.71], [-6.93, 8.07, 29.77]], "relaxed_positions_A": [[-8.35, 5.58, 7.24], [-4.39, 9.62, 7.43], [-1.16, 7.07, 7.43], [-2.78, 8.34, 8.84], [-5.56, 5.56, 8.9], [-6.94, 4.2, 10.34], [-4.19, 6.92, 10.34], [0.0, 8.34, 11.68], [-8.34, 5.56, 11.68], [-1.42, 6.98, 13.02], [-4.14, 9.71, 13.02], [-5.56, 5.56, 14.46], [-2.78, 8.34, 14.46], [-4.14, 6.98, 15.9], [-6.98, 4.14, 15.9], [-8.34, 5.56, 17.25], [0.0, 8.34, 17.25], [-4.2, 9.76, 18.59], [-1.36, 6.92, 18.59], [-2.78, 8.34, 20.03], [-5.56, 5.56, 20.03], [-6.92, 4.2, 21.47], [-4.2, 6.92, 21.47], [-5.52, 2.82, 22.84], [-8.42, 5.49, 22.78], [-1.38, 6.96, 24.15], [-4.33, 9.71, 24.04], [-5.56, 5.43, 25.43], [-2.87, 8.42, 25.41], [-4.49, 7.27, 27.01], [-7.32, 4.38, 26.82], [-6.09, 8.99, 27.82], [2.78, 5.58, 7.24], [1.17, 4.06, 7.43], [-6.72, 7.07, 7.43], [-8.34, 8.34, 8.84], [-5.56, 11.12, 8.9], [4.18, 4.2, 10.34], [-9.75, 6.92, 10.34], [-5.56, 8.34, 11.68], [2.78, 5.56, 11.68], [-6.98, 6.98, 13.02], [1.42, 4.14, 13.02], [-5.56, 11.12, 14.46], [2.78, 2.78, 14.46], [1.42, 1.42, 15.9], [4.14, 4.14, 15.9], [2.78, 5.56, 17.25], [-5.56, 8.34, 17.25], [1.36, 4.2, 18.59], [-6.92, 6.92, 18.59], [-8.34, 8.34, 20.03], [5.56, 5.56, 20.03], [4.2, 4.2, 21.47], [-9.76, 6.92, 21.47], [-5.68, 8.23, 22.77], [2.82, 5.6, 22.88], [-7.04, 6.86, 24.12], [1.59, 4.1, 24.31], [0.09, 0.18, 25.55], [-8.02, 8.26, 25.92], [-9.74, 7.01, 27.19], [3.61, 5.29, 27.11], [-1.41, 1.89, 27.95], [-2.79, 5.58, 7.24], [-4.39, 4.06, 7.43], [-1.16, 1.51, 7.43], [-2.78, 2.78, 8.84], [-0.0, 5.56, 8.9], [-1.38, 4.2, 10.34], [1.37, 6.92, 10.34], [0.0, 2.78, 11.68], [-2.78, 5.56, 11.68], [-1.42, 1.42, 13.02], [-4.14, 4.14, 13.02], [0.0, 5.56, 14.46], [-2.78, 2.78, 14.46], [1.42, 6.98, 15.9], [-1.42, 4.14, 15.9], [-2.78, 5.56, 17.25], [0.0, 2.78, 17.25], [-4.2, 4.2, 18.59], [-1.36, 1.36, 18.59], [-2.78, 2.78, 20.03], [0.0, 5.56, 20.03], [-1.36, 4.2, 21.47], [1.36, 6.92, 21.47], [0.15, 2.94, 22.82], [-2.75, 5.59, 22.79], [-1.3, 1.53, 24.07], [-4.03, 4.12, 24.17], [-0.14, 5.25, 25.54], [-3.03, 2.34, 25.66], [0.19, 7.08, 27.62], [-1.62, 4.13, 27.11], [-1.98, 7.9, 28.13], [1.77, 6.84, 40.74], [4.36, 6.05, 40.84], [-0.82, 7.64, 40.85], [-0.46, 6.28, 38.61], [-4.13, 2.62, 38.61], [2.1, 5.5, 38.61], [-5.46, 2.95, 36.44], [-2.9, 2.26, 36.42], [0.87, 5.87, 36.42], [1.76, 6.83, 34.2], [4.41, 6.06, 34.21], [-0.87, 7.6, 34.2], [-0.43, 6.29, 31.95], [-4.13, 2.63, 32.03], [2.14, 5.5, 31.97], [-5.49, 2.95, 29.89], [-2.96, 2.19, 29.85], [0.88, 5.89, 29.63], [-7.13, 4.62, 40.74], [-4.54, 3.82, 40.84], [-9.72, 5.41, 40.85], [-3.8, 9.62, 38.61], [-7.46, 5.95, 38.61], [-1.24, 8.84, 38.61], [-8.8, 6.28, 36.44], [-6.24, 5.59, 36.42], [-2.47, 9.2, 36.42], [-7.13, 4.62, 34.2], [-4.49, 3.85, 34.22], [-9.78, 5.38, 34.22], [-3.81, 9.61, 32.02], [-7.48, 5.96, 31.96], [-1.26, 8.85, 32.01], [-8.84, 6.34, 29.68], [-6.19, 5.55, 29.74], [-2.47, 9.44, 29.79], [-2.68, 5.73, 40.74], [-0.09, 4.94, 40.84], [-5.27, 6.53, 40.85], [-4.91, 5.17, 38.61], [-3.01, 7.07, 38.61], [-2.35, 4.39, 38.61], [-4.35, 7.4, 36.44], [-1.79, 6.7, 36.42], [-3.58, 4.75, 36.42], [-2.69, 5.73, 34.19], [-0.04, 4.97, 34.2], [-5.33, 6.5, 34.21], [-4.92, 5.17, 32.04], [-3.04, 7.07, 31.96], [-2.34, 4.38, 31.97], [-4.33, 7.36, 29.69], [-1.92, 6.38, 29.85], [-3.69, 4.72, 29.69], [0.65, 2.39, 40.74], [-7.88, 7.16, 40.84], [-1.93, 3.19, 40.85], [-1.57, 1.84, 38.61], [0.32, 3.73, 38.61], [0.98, 1.05, 38.61], [-1.02, 4.06, 36.44], [1.55, 3.37, 36.42], [-0.24, 1.42, 36.42], [0.65, 2.4, 34.19], [-7.82, 7.18, 34.2], [-2.0, 3.16, 34.22], [-1.57, 1.84, 32.05], [0.32, 3.73, 31.97], [1.04, 1.04, 32.01], [-1.04, 3.96, 29.75], [1.56, 3.34, 29.79], [-0.2, 1.48, 29.89], [-6.02, 9.06, 40.74], [-3.43, 8.27, 40.84], [2.52, 4.3, 40.85], [2.88, 2.95, 38.61], [4.77, 4.84, 38.61], [-5.69, 7.73, 38.61], [3.43, 5.17, 36.44], [-5.12, 10.04, 36.42], [-6.92, 8.09, 36.42], [-6.02, 9.06, 34.18], [-3.37, 8.3, 34.22], [2.45, 4.28, 34.2], [2.9, 2.95, 32.01], [4.76, 4.85, 31.93], [-5.66, 7.71, 31.94], [3.45, 5.2, 29.67], [-5.03, 10.01, 29.73], [-6.98, 8.04, 29.74]], "largest_force_eV_per_A": 0.065}, "notes_on_the_results": {"known_limit": "Against measurements of liquid metals on crystals with a gap, this method's works of separation did worse than predicting no change. They are those of ideal, clean faces, and can be many times the measured ones, above all on diamond, SiC and nitrides. Our DFT code often warns that a k-mesh, which is shifted off Γ, lacks the crystal's symmetry. For 107 bulk crystals with that warning, the HSE06 gaps were within 0.1 eV of VASP's. Its effect on the slabs is untested. ", "warnings": ["Cu₂ZnGeSe₄'s bare levels, and so the dipole, are those of its partly filled plane, and may be far from a real surface's. So may the line-up, where the crystals hardly bond.", "The Fermi level has reached r²SCAN's own valence band, whose carriers hold it back, so the barriers are less sure. The edges are read just behind the relaxed atoms.", "The joined cell has rearranged, moving an atom of Cu in Cu₂ZnGeSe₄ by 2.1 Å, and another search could end elsewhere."]}, "run_times": ["structure search with the learned potential PET-MAD and D3 (186 atoms): 343 s on 16 vCPUs (AMD EPYC).", "r²SCAN+rVV10 potentials and edges of a bulk crystal in our DFT code (8 atoms): 9 s on 16 vCPUs (Intel Xeon).", "HSE06 band edges of a bulk crystal in our DFT code (8 atoms): 12 s on 16 vCPUs (AMD EPYC).", "r²SCAN+rVV10 relaxation of a slab in our DFT code, 3 runs (90 to 186 atoms): 54 to 1,255 s each on 16 vCPUs (Intel Xeon).", "r²SCAN+rVV10 single point of a slab in our DFT code (186 atoms): 549 s on 60 vCPUs (Intel Xeon).", "r²SCAN+rVV10 single point of a slab in our DFT code, 2 runs (90 to 96 atoms): 48 to 222 s each on 16 vCPUs (AMD EPYC, Intel Xeon)."]}